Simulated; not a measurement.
{"material": "amorphous As₄₉Ge₅Se₃₆.₈S₉.₂", "family": "chalcogenide glasses", "design": {"Ge": 5, "As": 49, "Sb": 0, "Si": 0, "Ga": 0, "chalcogens": {"Se": 80, "S": 20}}, "nominal_atomic_percent": {"As": 49, "Ge": 5, "Se": 36.8, "S": 9.2}, "method": "One small cell of this glass, which a learned potential quenched from the melt. r²SCAN-D3 in the DFT code relaxed the atoms without spin, in a cell whose volume the potential had set, and HSE06 was run on the result. A gap lies between a cell's highest filled and lowest empty levels at Γ. The gap without tail states leaves about four orbitals per hundred atoms out of each band. The formation energy is from the elements' crystals, with no correction. The quench is many orders of magnitude faster than any real melt's, and the glass has no hydrogen or pores, so a deposited film may be denser or lighter. This composition may crystallise or unmix when it is really melted. In tests r²SCAN-D3 lowered the potential's resting cells by 20 to 75 meV/atom, so the potential's structures are approximate.", "check_against_measurements": "None of these values has been checked against measurements.", "atoms_in_the_cell": {"As": 40, "Ge": 4, "S": 7, "Se": 30}, "shows_crystalline_order": false, "formation_energy_ev_per_atom": -0.036, "r2scan_gap_ev": 0.933, "r2scan_gap_without_tail_states_ev": 1.802, "hse06_gap_ev": 1.338, "hse06_gap_without_tail_states_ev": 2.314, "relaxation": {"converged": true, "steps": 17, "energy_change_ev": -1.76, "largest_force_left_ev_per_angstrom": 0.028}, "structure_from_the_learned_potential": {"cubic_cell_side_angstrom": 13.363, "positions_angstrom": {"As": [[6.716, 8.861, 2.429], [9.182, 9.163, 4.466], [3.868, 4.455, 7.754], [1.464, 8.101, 1.48], [4.982, 11.196, 6.807], [10.295, 12.78, 12.537], [9.819, 6.726, 4.422], [12.341, 7.513, 11.998], [1.347, 6.895, 11.454], [6.461, 8.444, 8.657], [1.658, 1.98, 4.143], [7.151, 6.108, 9.176], [2.92, 7.849, 8.588], [12.208, 4.927, 9.335], [2.778, 11.374, 8.09], [10.515, 3.566, 5.594], [4.801, 10.896, 11.16], [11.972, 5.064, 12.595], [6.989, 11.553, 10.112], [4.104, 3.371, 12.652], [11.016, 0.968, 3.109], [3.884, 8.597, 2.349], [4.867, 5.318, 9.895], [12.932, 7.821, 4.802], [9.471, 4.086, 1.905], [5.189, 8.449, 10.831], [9.243, 10.698, 13.251], [0.557, 4.576, 11.137], [5.3, 6.01, 1.112], [9.385, 4.11, 7.74], [12.319, 2.063, 6.368], [9.347, 9.428, 6.937], [9.226, 1.627, 4.766], [10.421, 1.477, 9.762], [11.663, 10.34, 7.034], [13.308, 11.323, 1.13], [12.764, 12.516, 12.362], [12.583, 2.293, 8.797], [10.642, 12.606, 6.975], [8.639, 9.822, 11.012]], "Ge": [[1.717, 1.268, 0.758], [7.186, 12.009, 0.013], [9.543, 0.69, 1.168], [3.521, 1.108, 6.908]], "S": [[2.129, 6.388, 0.147], [6.944, 8.696, 4.657], [9.131, 2.663, 0.183], [10.582, 4.51, 10.893], [7.297, 6.724, 1.969], [10.776, 12.65, 9.241], [5.244, 10.937, 0.019]], "Se": [[4.783, 7.833, 7.059], [4.434, 11.599, 4.48], [0.668, 3.613, 5.659], [7.192, 0.13, 11.508], [13.077, 1.472, 12.845], [7.244, 8.134, 12.022], [1.876, 5.85, 7.754], [11.895, 7.556, 9.68], [3.629, 1.007, 12.734], [2.963, 9.783, 4.228], [12.207, 10.15, 4.701], [1.551, 9.937, 13.313], [8.581, 1.908, 8.234], [11.302, 6.886, 6.345], [1.716, 12.939, 6.625], [7.375, 5.202, 6.958], [1.875, 3.237, 2.085], [3.93, 2.292, 4.892], [11.688, 6.977, 2.921], [5.591, 0.076, 7.431], [11.633, 3.224, 2.62], [8.421, 11.651, 6.771], [4.075, 6.376, 3.167], [1.54, 9.431, 7.394], [1.565, 12.755, 2.215], [7.87, 3.148, 3.524], [5.622, 3.609, 1.16], [7.47, 13.182, 2.013], [5.77, 3.325, 10.868], [2.851, 2.506, 8.715]]}}, "structure_relaxed_by_dft": {"cubic_cell_side_angstrom": 13.363, "positions_angstrom": {"As": [[6.584, 8.783, 2.663], [9.17, 9.248, 4.426], [3.781, 4.542, 7.702], [1.699, 8.017, 1.361], [5.184, 11.173, 6.85], [10.408, 12.679, 12.492], [10.118, 6.928, 4.306], [11.891, 7.916, 12.297], [0.545, 7.586, 10.949], [6.584, 8.006, 8.88], [1.458, 2.218, 4.177], [7.067, 5.61, 9.332], [3.004, 7.895, 8.854], [12.066, 4.964, 9.199], [2.988, 11.463, 8.158], [10.41, 3.651, 5.553], [4.88, 10.453, 11.355], [11.755, 5.37, 12.515], [6.827, 11.411, 10.168], [3.887, 3.133, 12.592], [11.034, 1.279, 3.064], [3.984, 8.342, 2.703], [4.747, 5.022, 9.977], [13.204, 8.21, 4.449], [9.199, 4.035, 1.492], [5.487, 8.065, 11.121], [9.419, 10.514, 13.048], [0.362, 5.099, 11.045], [4.85, 5.951, 1.296], [9.376, 3.929, 7.748], [12.354, 2.348, 6.31], [9.421, 9.498, 6.866], [9.142, 1.771, 4.602], [10.712, 1.453, 9.843], [11.747, 10.384, 6.857], [0.122, 11.141, 1.205], [12.85, 12.305, 12.441], [12.632, 2.572, 8.751], [10.789, 12.705, 6.951], [8.79, 9.901, 10.755]], "Ge": [[1.65, 1.152, 0.918], [7.354, 11.762, 0.103], [9.642, 0.556, 1.158], [3.455, 1.105, 6.7]], "S": [[2.184, 6.4, 0.092], [7.08, 8.384, 4.832], [8.924, 2.365, 0.032], [10.419, 4.815, 10.783], [7.001, 6.805, 1.738], [11.268, 12.711, 9.156], [5.386, 10.693, 0.188]], "Se": [[4.8, 7.812, 7.254], [4.564, 11.498, 4.535], [0.536, 4.019, 5.445], [7.121, 13.262, 11.611], [13.112, 1.285, 12.885], [7.737, 8.045, 11.908], [1.801, 5.994, 7.938], [11.81, 8.199, 9.933], [3.703, 0.798, 13.136], [3.021, 9.757, 4.365], [12.207, 10.458, 4.506], [1.799, 9.969, 13.307], [8.714, 1.745, 8.514], [11.778, 7.113, 6.093], [1.75, 12.784, 6.581], [7.277, 4.841, 7.053], [1.64, 3.271, 2.021], [3.818, 2.242, 4.67], [11.894, 7.29, 2.661], [5.545, 0.144, 7.29], [11.39, 3.478, 2.272], [8.554, 11.76, 6.933], [3.976, 6.122, 3.568], [1.581, 9.531, 7.804], [1.315, 12.76, 2.478], [7.826, 3.328, 3.361], [5.411, 3.652, 1.071], [7.727, 12.846, 2.158], [5.437, 2.886, 10.776], [2.7, 2.541, 8.422]]}}, "run_times": ["a learned potential's quench at 0.5 K/ps in LAMMPS, 4 melts to a run, 4 runs (399 to 400 atoms): 4,590 to 7,887 s each on 4 vCPUs (AMD EPYC, Intel Xeon).", "a learned potential's quench of 6 small cells in LAMMPS (78 atoms): 218 s on 4 vCPUs (AMD EPYC).", "r²SCAN-D3 relaxation, 6 runs (78 to 82 atoms): 120 to 312 s each on 16 vCPUs (AMD EPYC, Intel Xeon).", "r²SCAN-D3 single point, 6 runs (78 to 82 atoms): 9 to 14 s each on 16 vCPUs (AMD EPYC, Intel Xeon).", "HSE06 single point, 6 runs (78 to 82 atoms): 27 to 51 s each on 16 vCPUs (AMD EPYC, Intel Xeon)."]}